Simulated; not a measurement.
{"series": "Substitutes for Fe, and its vacancy, at the 1/2⟨111⟩ edge dislocation in Fe", "what_changes": "the defect", "about": "These values are gathered from the members' own records, and the series may have further members that aren't given here. A pair of members is compared in the methods that have both. The methods disagree on it if two put it in opposite orders, each by more than any stated margin, and it's otherwise too close to tell if one is within that margin. Signs are counted likewise. A percentage is null where the mean size is within the margin. Agreement between methods doesn't show that they're right.", "quantities": [{"quantity": "the binding energy at the best place found, in eV (positive for attraction)", "methods_and_checks": ["Plane-wave PAW DFT, on periodic arrays of dislocations 1 to 4 nm apart. PBEsol relaxed the structures, or RPBE those of Fe, Co and Ni, and the other methods are single points. This kind of calculation narrowly missed its check against measurements. r²SCAN gave 9 of 13 bindings within a factor of 1.5 (median error 18%), while H in Al, N in Fe, O in Ta and Ag in Al were 36 to 70% too weak. Differences between like cases had 13 of 16 signs right, but a median error of 53%, where 50% was allowed. That covers only the hosts Al, Fe, Ni, Cu, Ag, Ta and W."], "members": [{"member": "vacancy", "note": "Its record lists doubts.", "RPBE": 1.17, "r²SCAN": 1.02}, {"member": "Si", "note": "Its record lists doubts.", "RPBE": 0.4, "r²SCAN": 0.29}, {"member": "P", "note": "Its record lists doubts.", "RPBE": 0.79, "r²SCAN": 0.59}, {"member": "S", "note": "Its record lists doubts.", "RPBE": 0.94, "r²SCAN": 0.61}, {"member": "Cr", "note": "Its record lists doubts.", "RPBE": -0.04, "r²SCAN": 0.04}, {"member": "Mn", "note": "Its record lists doubts.", "RPBE": 0.18, "r²SCAN": 0.25}, {"member": "Co", "note": "Its record lists doubts.", "RPBE": 0.0, "r²SCAN": -0.01}, {"member": "Ni", "note": "Its record lists doubts.", "RPBE": 0.14, "r²SCAN": 0.09}, {"member": "Cu", "note": "Its record lists doubts.", "RPBE": 0.34, "r²SCAN": 0.1}, {"member": "Ta", "note": "Its record lists doubts.", "RPBE": 0.47, "r²SCAN": 0.42}, {"member": "W", "note": "Its record lists doubts.", "RPBE": 0.05, "r²SCAN": 0.0}], "agreement": {"margin": 0.03, "r²SCAN against RPBE": {"on_each_member's_sign": {"agree": 8, "disagree": 1, "too_close_to_tell": 2}, "on_each_pair's_order": {"agree": 49, "disagree": 3, "too_close_to_tell": 3}, "mean_difference": -0.0945, "mean_absolute_difference_as_percent_of_the_mean_size": 29.6, "mean_absolute_difference_in_changes_between_members_as_percent_of_their_mean_size": 31.9}}}]}